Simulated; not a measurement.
{"property": "nucleation of a metal on a surface: a small cluster, flat against heaped", "metal": "Zn", "atoms": 3, "substrate": "bare TiN(111), ending in Ti", "series": ["Zn clusters on bare TiN(111), ending in Ti, by the number of atoms", "Clusters of 3 atoms on bare TiN(111), ending in Ti, by the metal", "Clusters of 3 Zn atoms, by the substrate"], "slab": "The slab was cut from the bulk crystal, with 7 atomic layers, of which 4 are Ti. The lowest 3 are held at the bulk's places. A held layer of O covers its back. Its cell has 96 atoms. This slab's lowest state is magnetic in r²SCAN+rVV10, and more weakly so in RPBE, which wasn't checked against a measurement.", "method": "Plane-wave PAW DFT, with a dipole correction, a 3×3 k-mesh and 0.15 eV of Gaussian smearing, from which the energies are extrapolated to none. PBEsol (cutoff 510 eV) chose the structures. r²SCAN+rVV10 (570 eV) and RPBE (510 eV) relaxed those again wherever they give a value, with no wider search. All are on r²SCAN+rVV10's lattice. In the DFT code each final energy had a search for lower electronic states with collinear spins, which doesn't try every magnetic order. There is no spin–orbit, zero-point or thermal term, and no vibrations were calculated. The free atom is in each method's lowest state, which needn't be the real atom's.", "search": "The learned potentials PET-MAD-S v1.6.0 and PET-OMat-S v1.0.0 (with D3) and a third one relaxed 370 random, grown and altered starts, and any that split or came within 4.3 Å of its periodic image was dropped. PBEsol at 450 eV on a 2×2 k-mesh shifted off Γ began to relax 13 of their low structures, and went on with 6, of which 2 had the full settings. A potential also chose some of the relaxations' steps, but every structure here ends on DFT's own forces (at most 0.06 eV/Å, or 0.08 in the other relaxed methods).", "definitions": "A cluster is heaped if an atom sits on top of others, or stands over 1.2 Å above one and clearly further from the slab, so an upright one counts. Any other is called flat, and can be tilted, puckered or even three-dimensional. Either may be a saddle. One under which a bond of the slab has parted counts apart, as reacted. Reactions, alloying and defects weren't searched for. But for their difference, the energies are of the lower of flat and heaped, and a positive binding is a gain.", "known_errors": "This method missed our own marks against measurements. In r²SCAN+rVV10, dimers' binding on metals had a median error of 47% (0.09 eV; always guessing the measured median gives 34%), too strong in 6 of 14, with the right sign in 10 of 11 changes over 0.1 eV. Lone atoms' binding, nearly all on metals, had a median error of 26% (0.53 eV; always guessing the measured median gives 15%), too strong in 21 of 26, with the right sign in 48 of 62 changes over 0.1 eV. Whether the flat cluster of six is the lower gave the observed wetting in 50 of 59 pairs, and wrongly said 'wets' in 9 and 'does not wet' in 0, while guessing that metals alone are wetted gets 50. No nitride, silica or passivated face was among these. A search of twice the effort from another seed, on 25 random pairs of this sort, ended over 0.1 eV lower for 8 of 129 structures and as much higher for 1 (by at most 1.2 eV, or 11% of that one's binding against free atoms). It found 6 forms that the first hadn't, and missed 3. With a denser mesh (and a metal one layer thicker) or a wider sheet, the binding per atom of 12 clusters of four against free atoms moved by at most 0.09 eV (2%). Heaped less flat moved by at most 0.11 eV (10% of its mean size), but for one case whose new search missed the lowest heap, by 2.0 eV.", "doubts": ["Some of these results are doubtful; see the notes after them."], "energies_eV": {"binding per atom, against lone adatoms": {"PBEsol": 0.12, "r²SCAN+rVV10": 0.13, "RPBE": 0.08}, "binding of the last atom, against a lone adatom": {"PBEsol": 0.22, "r²SCAN+rVV10": 0.22, "RPBE": 0.15}, "energy per atom over the bulk metal": {"PBEsol": -0.41, "r²SCAN+rVV10": -0.35, "RPBE": -0.55}, "binding per atom, against free atoms": {"PBEsol": 2.0, "r²SCAN+rVV10": 2.04, "RPBE": 1.29}}, "agreement_on_the_sign": {"binding per atom, against lone adatoms": "all 3 methods agree"}, "forms_not_found": {"heaped": "Of the heaped structures that PBEsol followed, 5 became flat."}, "structures_in_PBEsol": {"surface_cell_ang": [[10.35, 0.0], [-5.17, 8.96]], "flat": {"shape": "a line", "raised_atoms": 0, "distances_between_neighbours_ang": [2.83, 2.84], "each_atom's_nearest_in_the_slab_ang": ["Ti 2.59, Ti 2.59, Ti 2.84", "Ti 2.54, Ti 2.69, Ti 2.72", "Ti 2.53, Ti 2.69, Ti 2.72"], "heights_over_the_clean_slab's_highest_atom_but_H_ang": [2.03, 1.99, 1.99], "largest_move_of_a_slab_atom_but_H_ang": 0.04, "bader_charge_e": -1.47, "atoms'_Hirshfeld_moments_muB": [0.0, 0.0, 0.0], "moment_of_the_cell_muB": 2.6, "work_function_eV": 4.08, "binding_within_the_cluster_lifted_off_and_frozen_eV": 0.31, "binding_of_that_frozen_cluster_to_the_slab_eV": 5.68, "distance_to_its_periodic_image_ang": 6.1, "atoms_from_its_middle_ang": ["Zn -0.06 0.10 0.03", "Zn 2.48 1.36 -0.01", "Zn -2.42 -1.46 -0.01"], "nearest_slab_atoms_ang": ["Ti -1.62 -0.14 -2.02", "Ti 0.94 1.34 -2.02", "Ti 3.54 2.82 -2.01", "Ti -4.21 -1.65 -2.01", "Ti 3.53 -0.17 -2.00", "Ti -1.62 -3.14 -2.00", "Ti 0.95 -1.64 -1.98"]}}, "lone_adatom": {"binding_against_the_free_atom_eV": {"PBEsol": 1.88, "r²SCAN+rVV10": 1.91, "RPBE": 1.21}, "in_PBEsol": {"each_atom's_nearest_in_the_slab_ang": ["Ti 2.63, Ti 2.63, Ti 2.64"], "heights_over_the_clean_slab's_highest_atom_but_H_ang": [1.96], "largest_move_of_a_slab_atom_but_H_ang": 0.03, "bader_charge_e": -0.48, "atoms'_Hirshfeld_moments_muB": [0.0], "moment_of_the_cell_muB": 5.4, "work_function_eV": 4.35}}, "free_atom's_unpaired_electrons": {"PBEsol": 0.0, "r²SCAN+rVV10": 0.0, "RPBE": 0.0}, "bulk_metal_cohesive_energy_eV": {"PBEsol": 1.58, "r²SCAN+rVV10": 1.69, "RPBE": 0.74}, "clean_slab_in_PBEsol": {"work_function_eV": 4.6}, "other_runs": "Those of the lone adatom, the clean slab and the other references are in this pair's record of two atoms, and each smaller cluster's in its own.", "notes_on_the_results": {"doubts": ["The program questioned the state or energy of the heaped cluster of 2 in PBEsol (unconfirmed_state), the heaped cluster of 2 in r²SCAN+rVV10 (unconfirmed_state) and the heaped cluster of 2 in RPBE (unconfirmed_state).", "The clean slab is magnetic in PBEsol, r²SCAN+rVV10 and RPBE, which may be an artefact, and the energies there include whatever of that magnetism the metal quenches."]}, "run_times": ["relaxations with a learned potential, and not DFT, 4 runs (99 atoms): 1 to 14 s each on one shared H100.", "search for a cluster's structures on the learned potential PET-MAD-S v1.6.0 (99 atoms): 640 s on 8 vCPUs (AMD EPYC).", "search for a cluster's structures on the learned potential PET-OMat-S v1.0.0 (99 atoms): 578 s on 8 vCPUs (AMD EPYC).", "PBEsol points of a first look at a cluster, in the DFT code, 3 runs (99 atoms): 125 to 391 s each on 16 vCPUs (AMD EPYC 9755, Intel Xeon).", "PBEsol points of a first look at a cluster (first steps chosen on PET-OMat-S v1.0.0, corrected to them), in the DFT code, 7 runs (99 atoms): 107 to 307 s each on 16 vCPUs (AMD EPYC, AMD EPYC 9755, Intel Xeon, Intel Xeon 6975P-C).", "PBEsol points of a first look at a cluster (first steps chosen on PET-MAD-S v1.6.0, corrected to them), in the DFT code, 3 runs (99 atoms): 120 to 236 s each on 16 vCPUs (AMD EPYC, Intel Xeon, Intel Xeon 6975P-C).", "PBEsol points that relax a cluster, in the DFT code (99 atoms): 225 s on 16 vCPUs (AMD EPYC).", "PBEsol points that relax a cluster (first steps chosen on PET-MAD-S v1.6.0, corrected to them), in the DFT code (99 atoms): 434 s on 16 vCPUs (Intel Xeon).", "PBEsol points that relax a cluster (first steps chosen on PET-OMat-S v1.0.0, corrected to them), in the DFT code (99 atoms): 1,127 s on 16 vCPUs (AMD EPYC).", "PBEsol points that relax a cluster, with the search for lower states (first steps chosen on PET-MAD-S v1.6.0, corrected to them), in the DFT code (99 atoms): 892 s on 32 vCPUs (AMD EPYC).", "PBEsol points that relax a cluster, with the search for lower states (first steps chosen on PET-OMat-S v1.0.0, corrected to them), in the DFT code (99 atoms): 588 s on 32 vCPUs (AMD EPYC).", "r²SCAN+rVV10 points that relax a cluster, with the search for lower states (first steps chosen on PET-OMat-S v1.0.0, corrected to them), in the DFT code (99 atoms): 709 s on 32 vCPUs (AMD EPYC).", "RPBE points that relax a cluster, with the search for lower states (first steps chosen on PET-OMat-S v1.0.0, corrected to them), in the DFT code (99 atoms): 670 s on 32 vCPUs (AMD EPYC).", "PBEsol single points of a cluster lifted off its slab, with the search for lower states, in the DFT code (3 atoms): 12 s on 8 vCPUs (AMD EPYC)."]}